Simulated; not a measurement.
{"film": "amorphous In–W–Zn oxide (In:W:Zn = 3:1:2)", "defect": "an oxygen vacancy", "series": "Oxygen vacancies in amorphous In–W–Zn oxide (In:W:Zn = 3:1:2), from site to site", "method": "Plane-wave PAW DFT in our DFT code, at the one k-point (¼, ¼, ¼) and at the film's own fixed lattice. r²SCAN found the structures, with the middle of a smooth cutoff at 330 eV in the searches and then at 540 eV. HSE06, DD-PBE0 and HISS are single points at those structures, at 510 eV. DD-PBE0 has 1/ε∞ = 0.254 of exact exchange, by the film's calculated ε∞, and HISS is a double range-separated hybrid. An even number of electrons was relaxed without spin, and then tested for a lower magnetic state in r²SCAN, but in the hybrids' single points only at saddles with a narrow gap, and where W has about a fifth or more of r²SCAN's highest filled level. \"HSE06, relaxed\" is no single point, but has each structure converged again in HSE06. At each charge DFT relaxed starting structures about the site, and for a full shell that stayed there a learned potential proposed more. The lowest form at the site was taken, which needn't be the lowest in the cell. Where hops were searched, it then settled, step by step, into any lower minimum that it reaches with its electrons kept, either over less than 0.2 eV or, if that minimum is no hop away, by a way no higher than its lowest hop. Values are for the settled form unless they say otherwise. No search was made for single electrons on one or two W ions, which r²SCAN may not hold. A vacancy lies at that O site of the perfect film which is left over when all O are matched to those by the least movement, so it can move while trapped electrons stay on some of the same metals. An ionised one often settles at another site, and its main level then includes that move. Annealing, which wasn't done, would let an ionised one find lower sites and the glass close up further about it, and so raise its levels. Where no other start held two electrons, some moved metals or an O by 1 to 3 Å to make room for them, and how fast such a form arises is unknown. A hop moves an O or H by over 1.5 Å to another site, or changes what an H is bonded to. It keeps any trapped electrons at every minimum and saddle on its way, and in r²SCAN has a barrier back of at least 0.15 eV. Its barrier is r²SCAN's highest saddle over the start, with no zero-point energy or correction for images. Where it has several, those within 0.1 eV of that one were tested too, and some lower ones, as where its prefactor is large. Its rate adds the waiting time over any of them that lengthens the wait by a quarter or more in some method. An untested one may still be the slowest. A rate is along that one way, and counts no time in any minimum but the start. A hop's end may fall further. A single hop may be undone, so these aren't the activation energies of diffusion. Climbing-image nudged elastic bands (NEBs) ran towards the likeliest neighbouring minima. A saddle was sought at each hump, and any that converged was relaxed down both sides, until saddles, or NEBs with no hump, joined the two ends, or a few rounds had run. The lowest hops found are given, with each sort of end in turn. Rates are from harmonic transition-state theory with quantum modes and no thermal expansion, times Skodje and Truhlar's tunnelling factor for a parabolic barrier. A prefactor is one saddle's rate divided by exp(−barrier/kT), so it includes the zero-point energy, which the barrier leaves out. Every method's rate has r²SCAN's prefactor, in which any other mode within 15 cm⁻¹ of zero counts as 15. The modes are the whole cell's, at the lower cutoff. Structures and charges are r²SCAN's. A metal counts as bonded to O and to H within 2.65 and 2.45 Å for In, 2.55 and 2.25 Å for W and 2.5 and 2.25 Å for Zn. A bond to O is broken or made if it passes that by 0.15 Å on both sides. Coordinates are in Å from the O, the vacant site, the H or the middle of two H.", "film's_making": "The film is modelled by 6 cubic and periodic cells of 155 atoms, with no surface and no hydrogen of their own. They're fully oxidised (In at +3, W at +6, Zn at +2), so no cation dopes them, and they have no carriers. A learned potential cooled each from a melt, at 30 K/ps from 1,900 to 700 K, at no pressure. Its cations began mixed at random, and cells so small can't show whether they would separate. r²SCAN relaxed the cells to zero pressure, though a cube keeps a shear stress, mostly of 1 to 2 GPa, and aged them: it put a vacancy (neutral, and +2) or a proton at each O, or a hydride beside each metal atom, relaxed, undid that and relaxed again, and kept forms that were over 0.04 eV lower with no O–O or metal–metal bond. A wider search can still find lower ones. A sputtered or ALD film isn't made so, and its structure may differ.", "known_errors": "A random sample of defects was repeated, across some tens of amorphous oxides of In or Sn with various other cations. At the same structures, 55 r²SCAN barriers differed in VASP by 0.04 eV (root mean square; 5% of their mean). Against the RPA at the same structures, 227 barriers differed by 14% of their mean in r²SCAN, 8% in HSE06, 7% in DD-PBE0 and 18% in HISS (root mean squares). On average r²SCAN's were 7% lower, and HISS's 7% higher. The following tests are of the same methods in amorphous In–Ga–Zn oxides, and not in this film. At 34 sites r²SCAN's search was repeated with twice the effort and another seed. Of their 50 lowest barriers, 37 stayed within 0.05 eV. The rest moved by a median of 24%, and three several-fold, mostly as the defect began in another form. At the full cutoff and with opposite finite differences, 12 hops' r²SCAN prefactors moved by 0.08 of a decade (root mean square; 20%), but the harmonic approximation itself wasn't tested. Converged again in cells eight times as large, in r²SCAN at the lower cutoff, 61 barriers moved by 0.10 eV (root mean square; 12% of their mean), and most where the defect rearranges the film widely. Nine more had saddles whose filled level lay over r²SCAN's conduction edge or within 0.3 eV of it, and at least four of those ionised. Even with their electrons kept at the defect, the nine fell by 25% on average (17% in HSE06 at those structures), and two by over 75%. ", "lab_check": "Nothing that this method gives for defects in this film has been checked against measurements. Against six measured amorphous oxides with Sn or Mg, HSE06's gaps were on average 31% too narrow, and HISS's and DD-PBE0's 12 and 15% off (root mean squares). What follows is of the same method in oxides of In, Ga and Zn alone. We found no measured barrier or rate that is known to be this defect's, so these values are unchecked. Models of films' anneals and transistors' drift that were built on like calculations have missed their tests against measurements.", "cell": {"atoms": "In30 W10 Zn20 O95", "side_Å": 12.56, "film's_density_g/cm³": 6.67}, "site": "cell 5, site 111 (In2W), an O that was chosen at random, apart from its cell's others", "charges": [{"charge": "+2", "start": {"vacant_O_site_in_the_perfect_film": {"its_metals_(and_how_many_O_each_has)": "W at 2.03 Å (5 O), In at 2.11 Å (5 O), In at 2.21 Å (6 O)", "Bader_charge_e": -1.24, "electron's_potential_energy_over_the_mean_at_O_eV": -0.0}}, "search": "12 relaxations at neighbouring places, 21 NEBs and 15 saddles", "hops": [{"hop": "the vacancy moves", "saddles_on_the_way": 1, "at_the_highest": "a rearrangement on the way", "film's_change": {"furthest_move": "O by 1.52 Å", "move_over_0.5_Å": "3 O", "bonds_broken": "2 In–O and 1 Zn–O", "bonds_made": "1 In–O and 1 Zn–O"}, "saddle": {"its_unstable_mode_moves_most": "O", "moving_O's_metals": "W at 1.94 Å (5 O), In at 2.22 Å (6 O)", "atoms_within_3.5_Å_of_the_moving_O_xyz": "O 0.00 0.00 0.00; W 1.31 0.06 -1.42; In 0.92 -1.50 1.36; O 2.33 -0.70 0.02; Zn -1.45 -2.20 -0.67; In 1.07 2.06 1.54; O 1.01 1.79 -1.90; O 0.50 -0.99 -2.57; O -0.37 -3.11 0.60; O 1.95 0.30 2.53; O -0.59 1.39 2.87; O -1.87 -1.12 2.41; Zn -0.46 2.93 -1.54; O -0.03 3.46 0.34", "imaginary_wavenumber_cm⁻¹": 138}, "end": {"metals_about_the_emptied_site": "InWZn2"}, "end_over_the_start_eV": {"r²SCAN": 0.03, "HSE06": 0.04, "DD-PBE0": 0.04, "HISS": 0.06, "HSE06, relaxed": 0.04}, "barrier_eV": {"r²SCAN": 0.37, "HSE06": 0.37, "DD-PBE0": 0.37, "HISS": 0.39, "HSE06, relaxed": 0.37}, "barrier's_range_across_methods": {"eV": 0.02, "percent_of_their_mean": 5}, "zero-point_change_eV": 0.0, "rates": {"100 °C": {"prefactor_THz": 2.4, "log10_of_the_rate_per_second": {"r²SCAN": 7.4, "HSE06": 7.4, "DD-PBE0": 7.4, "HISS": 7.2, "HSE06, relaxed": 7.4}, "range_in_decades": 0.2}, "250 °C": {"prefactor_THz": 2.4, "log10_of_the_rate_per_second": {"r²SCAN": 8.8, "HSE06": 8.8, "DD-PBE0": 8.8, "HISS": 8.7, "HSE06, relaxed": 8.8}, "range_in_decades": 0.2}, "400 °C": {"prefactor_THz": 2.4, "log10_of_the_rate_per_second": {"r²SCAN": 9.6, "HSE06": 9.6, "DD-PBE0": 9.6, "HISS": 9.5, "HSE06, relaxed": 9.6}, "range_in_decades": 0.1}}}, {"hop": "the vacancy moves", "saddles_on_the_way": 2, "at_the_highest": "a rearrangement on the way", "film's_change": {"furthest_move": "O by 2.47 Å", "move_over_0.5_Å": "13 O and 4 Zn", "bonds_broken": "3 In–O, 2 W–O and 6 Zn–O", "bonds_made": "2 In–O, 3 W–O and 4 Zn–O"}, "saddle": {"its_unstable_mode_moves_most": "Zn", "moving_O's_metals": "W at 1.81 Å (5 O), Zn at 1.94 Å (4 O)", "atoms_within_3.5_Å_of_the_moving_O_xyz": "O 0.00 0.00 0.00; W 1.75 0.37 -0.29; Zn -0.86 -1.63 0.61; O 2.31 -0.15 1.36; O 1.61 2.18 -0.50; O 2.10 -0.68 -1.68; Zn -1.30 1.29 -2.12; O -2.96 -0.25 -0.90; O -1.08 -2.77 -0.93; O -1.59 2.62 -0.73; Zn 0.13 3.22 0.05; O 0.54 1.27 -2.94; Zn 0.92 -2.88 -1.27; O 0.08 -2.65 2.03; O -0.62 -0.05 3.29; O -2.69 -1.66 1.21; In 1.33 -1.14 2.92; O -1.42 -0.44 -3.08", "imaginary_wavenumber_cm⁻¹": 41}, "end": {"metals_about_the_emptied_site": "InW"}, "end_over_the_start_eV": {"r²SCAN": 0.13, "HSE06": 0.09, "DD-PBE0": 0.09, "HISS": 0.11, "HSE06, relaxed": 0.07}, "barrier_eV": {"r²SCAN": 0.61, "HSE06": 0.56, "DD-PBE0": 0.57, "HISS": 0.62, "HSE06, relaxed": 0.57}, "barrier's_range_across_methods": {"eV": 0.06, "percent_of_their_mean": 10}, "zero-point_change_eV": -0.01, "other_saddles_that_slow_it": [{"over_r²SCAN's_highest_eV": {"r²SCAN": -0.01, "HSE06": -0.03, "DD-PBE0": -0.03, "HISS": -0.06}, "imaginary_wavenumber_cm⁻¹": 51, "zero-point_change_eV": -0.01, "prefactor_THz": {"100 °C": 10.0, "250 °C": 11.0, "400 °C": 11.0}}], "rates": {"100 °C": {"prefactor_THz": 30.0, "log10_of_the_rate_per_second": {"r²SCAN": 4.7, "HSE06": 5.6, "DD-PBE0": 5.5, "HISS": 4.9, "HSE06, relaxed": 5.5}, "range_in_decades": 0.9}, "250 °C": {"prefactor_THz": 31.0, "log10_of_the_rate_per_second": {"r²SCAN": 7.1, "HSE06": 7.7, "DD-PBE0": 7.7, "HISS": 7.3, "HSE06, relaxed": 7.6}, "range_in_decades": 0.6}, "400 °C": {"prefactor_THz": 32.0, "log10_of_the_rate_per_second": {"r²SCAN": 8.4, "HSE06": 8.9, "DD-PBE0": 8.9, "HISS": 8.5, "HSE06, relaxed": 8.8}, "range_in_decades": 0.5}}, "notes": ["Its rates count the other saddle given too, while the barrier and the prefactor beside them are those of r²SCAN's highest alone. A height over it is from single points at both saddles, as the search left them, with spin tested only at a narrow gap. Relaxed HSE06 takes HSE06's."]}, {"hop": "the vacancy moves", "saddles_on_the_way": 2, "at_the_highest": "a rearrangement on the way", "film's_change": {"furthest_move": "O by 2.11 Å", "move_over_0.5_Å": "16 O and 5 Zn", "bonds_broken": "6 In–O, 2 W–O and 5 Zn–O", "bonds_made": "2 In–O, 3 W–O and 6 Zn–O"}, "saddle": {"its_unstable_mode_moves_most": "O", "moving_O's_metals": "Zn at 2.03 Å (4 O), In at 2.05 Å (4 O), Zn at 2.44 Å (5 O)", "atoms_within_3.5_Å_of_the_moving_O_xyz": "O 0.00 0.00 0.00; Zn 0.21 0.56 -1.94; In 1.76 -0.08 1.05; Zn -2.21 0.05 -1.04; W -1.29 -1.31 1.89; O -2.57 -0.51 0.87; O -0.10 -0.37 2.93; O -0.41 -2.69 1.20; O -2.28 2.02 -0.80; O 1.73 -0.37 -2.65; O -1.44 0.08 -2.94; O 0.28 -2.61 -1.98; In -0.65 3.32 -0.45; O 2.16 1.79 1.95; O 3.39 0.54 -0.10; O -0.13 2.47 -2.39", "imaginary_wavenumber_cm⁻¹": 47}, "end": {"metals_about_the_emptied_site": "In3Zn"}, "end_over_the_start_eV": {"r²SCAN": 0.29, "HSE06": 0.23, "DD-PBE0": 0.24, "HISS": 0.37, "HSE06, relaxed": 0.19}, "barrier_eV": {"r²SCAN": 0.66, "HSE06": 0.63, "DD-PBE0": 0.64, "HISS": 0.82, "HSE06, relaxed": 0.61}, "barrier's_range_across_methods": {"eV": 0.21, "percent_of_their_mean": 31}, "zero-point_change_eV": -0.04, "other_saddles_that_slow_it": [{"over_r²SCAN's_highest_eV": {"r²SCAN": -0.01, "HSE06": -0.02, "DD-PBE0": -0.02, "HISS": -0.06}, "imaginary_wavenumber_cm⁻¹": 76, "zero-point_change_eV": -0.04, "prefactor_THz": {"100 °C": 18.0, "250 °C": 15.0, "400 °C": 14.0}}], "rates": {"100 °C": {"prefactor_THz": 9.2, "log10_of_the_rate_per_second": {"r²SCAN": 4.0, "HSE06": 4.4, "DD-PBE0": 4.2, "HISS": 1.9, "HSE06, relaxed": 4.6}, "range_in_decades": 2.7}, "250 °C": {"prefactor_THz": 8.0, "log10_of_the_rate_per_second": {"r²SCAN": 6.4, "HSE06": 6.7, "DD-PBE0": 6.6, "HISS": 5.0, "HSE06, relaxed": 6.9}, "range_in_decades": 1.9}, "400 °C": {"prefactor_THz": 7.5, "log10_of_the_rate_per_second": {"r²SCAN": 7.8, "HSE06": 8.0, "DD-PBE0": 8.0, "HISS": 6.7, "HSE06, relaxed": 8.1}, "range_in_decades": 1.5}}, "notes": ["Its rates count the other saddle given too, while the barrier and the prefactor beside them are those of r²SCAN's highest alone. A height over it is from single points at both saddles, as the search left them, with spin tested only at a narrow gap. Relaxed HSE06 takes HSE06's."]}]}, {"charge": "0", "start": {"vacant_O_site_in_the_perfect_film": {"its_metals_(and_how_many_O_each_has)": "W at 2.03 Å (5 O), In at 2.11 Å (5 O), In at 2.21 Å (6 O)", "Bader_charge_e": -1.24, "electron's_potential_energy_over_the_mean_at_O_eV": -0.0}, "trapped_electrons": {"of_the_highest_filled_level": "In with 3 O has 35% (and gains 0.93 e)"}}, "search": "13 relaxations at neighbouring places, 11 NEBs and 10 saddles", "ionising": "It can give electrons to the conduction band. In r²SCAN the lowest such way found has its top 0.75 eV over the start. That is only an upper bound, and has no rate, since the band lies well over its true edge at this k-point.", "hops": [{"hop": "the vacancy moves", "saddles_on_the_way": 1, "film's_change": {"furthest_move": "O by 1.80 Å", "move_over_0.5_Å": "1 O", "bonds_broken": "1 In–O", "bonds_made": "1 In–O"}, "saddle": {"its_unstable_mode_moves_most": "O", "moving_O's_metals": "In at 2.12 Å (6 O), In at 2.18 Å (6 O), In at 2.20 Å (4 O)", "atoms_within_3.5_Å_of_the_moving_O_xyz": "O 0.00 0.00 0.00; In -0.87 -0.16 1.93; In -0.70 -1.77 -1.07; In -0.84 1.90 -0.71; In 2.55 -0.77 0.26; O -1.16 -2.30 1.06; O 0.64 -0.94 -2.56; O -0.15 1.62 2.68; O 0.91 2.41 -1.88; O -2.92 1.28 1.24; O 2.60 2.14 0.94; O 0.87 -3.26 -0.92", "imaginary_wavenumber_cm⁻¹": 229}, "end": {"trapped_electrons": {"of_the_highest_filled_level": "In with 4 O has 40% (and gains 1.00 e)"}, "metals_about_the_emptied_site": "In4"}, "end_over_the_start_eV": {"r²SCAN": 0.12, "HSE06": 0.08, "DD-PBE0": 0.08, "HISS": 0.03, "HSE06, relaxed": 0.09}, "barrier_eV": {"r²SCAN": 0.63, "HSE06": 0.88, "DD-PBE0": 0.94, "HISS": 1.25, "HSE06, relaxed": 0.88}, "barrier's_range_across_methods": {"eV": 0.62, "percent_of_their_mean": 67}, "zero-point_change_eV": -0.08, "rates": {"100 °C": {"prefactor_THz": 180.0, "log10_of_the_rate_per_second": {"HSE06": 2.4, "DD-PBE0": 1.5, "HISS": -2.7, "HSE06, relaxed": 2.4}, "range_in_decades": 5.0}, "250 °C": {"prefactor_THz": 130.0, "log10_of_the_rate_per_second": {"HSE06": 5.6, "DD-PBE0": 5.0, "HISS": 2.0, "HSE06, relaxed": 5.6}, "range_in_decades": 3.6}, "400 °C": {"prefactor_THz": 120.0, "log10_of_the_rate_per_second": {"HSE06": 7.5, "DD-PBE0": 7.0, "HISS": 4.7, "HSE06, relaxed": 7.5}, "range_in_decades": 2.8}}, "notes": ["At the saddle, in r²SCAN, the highest filled level lies over the conduction edge or within 0.3 eV of it, so in a larger cell the band may take its electrons.", "At the saddle, in HISS, two electrons are unpaired, though the structure was found without spin."]}], "notes": ["The search went on past any minimum in which its electrons stayed on the same two metals, or in the same lone pair of a Sn, Sb or Ge, and counted that as its own site."]}], "note_on_the_runs": "A run of rough relaxations has up to four, with the time of all and the steps of the longest.", "run_times": ["rough r²SCAN relaxations of a search, in our DFT code, 7 runs (154 atoms): 138 to 896 s each on 4 vCPUs (AMD EPYC, Intel Xeon).", "rough r²SCAN bands, with their saddles and descents, in our DFT code, 32 runs (154 atoms): 176 to 4,962 s each on 4 vCPUs (AMD EPYC, Intel Xeon).", "r²SCAN saddle search and single point, in our DFT code, 4 runs (154 atoms): 385 to 430 s each on 8 vCPUs (AMD EPYC, Intel Xeon).", "single points in HSE06, DD-PBE0, HISS, with the search for lower states, in our DFT code, 5 runs (154 atoms): 44 to 60 s each on one H100.", "HSE06 saddle search and single point, in our DFT code, 2 runs (154 atoms): 39 s each on one H100.", "r²SCAN relaxation and single point, in our DFT code, 5 runs (154 atoms): 376 to 917 s each on 8 vCPUs (Intel Xeon).", "HSE06 relaxation and single point, in our DFT code, 3 runs (154 atoms): 574 to 769 s each on 16 vCPUs (AMD EPYC, Intel Xeon).", "the whole cell's rough r²SCAN force constants, by finite differences, in our DFT code, 6 runs (154 atoms): 2,610 to 5,097 s each on 16 vCPUs (AMD EPYC, Intel Xeon).", "single points in HSE06, DD-PBE0, HISS, with the search for lower states, in our DFT code, 2 runs (154 atoms): 793 to 795 s each on 16 vCPUs (AMD EPYC).", "HSE06 saddle search and single point, in our DFT code, 2 runs (154 atoms): 1,161 to 2,188 s each on 16 vCPUs (AMD EPYC).", "single points in HSE06, DD-PBE0, HISS, with the search for lower states, in our DFT code (154 atoms): 3,010 s on 32 vCPUs (AMD EPYC).", "HSE06 relaxation and single point, in our DFT code (154 atoms): 25 s on one H100.", "the whole cell's rough r²SCAN force constants, by finite differences, in our DFT code, 2 runs (154 atoms): 158 to 169 s each on one H100.", "single points in r²SCAN, HSE06, DD-PBE0, HISS, with the search for lower states, in our DFT code, 4 runs (154 atoms): 45 to 54 s each on one H100."]}